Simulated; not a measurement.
{"capacitor": "A film of polar (Pca2₁) Hf₀.₅Zr₀.₅O₂ (111), 6 cation planes thick, at the polar bulk's lattice, between Rh(111) electrodes, polarised upwards, with one O vacancy just above cation plane 4 (by its place in the cubic fluorite), on a site that is fourfold in the bulk", "model": "It's a periodic stack at 0 K, which starts as one domain with abrupt, coherent interfaces, though the search may move their outermost anions. One slab of the electrode joins the film's top to the next image's bottom, which shorts the capacitor. The cell's area is 45.3 Å², each plane has 4 of the film's cations, and the electrodes are strained onto it. The alloy is one ordered arrangement, with the same composition in every layer, so its gap can differ from a random alloy's. Unless a change is named, the film starts stoichiometric, with each face ending in a whole plane of O, one for each outermost cation. Its polar axis is at about 55° to its normal. Polarisation is counted from the cubic fluorite's, with every O kept between its two planes of cations.", "method": "Plane-wave PAW DFT in VASP 6.6.1 at 520 eV, with 4 irreducible k-points, Gaussian smearing of 0.15 eV and no spin. For each face the learned potential PET-MAD proposed structures, from a basin-hopping search of the registry and the outermost atoms' places, at one orientation of the electrode. Where it found several low ones, they were ranked by three DFT steps each, in a film of 4 cation planes whose middle was held as in the bulk. The whole stack's atoms and its third cell vector were then relaxed in r²SCAN+rVV10, with PET-MAD proposing the steps. Every other method is a single point on that structure. In that relaxed stack PET-MAD tried 2 anions to take. After three DFT steps its best starts had 0.08 eV and 0.00 eV (from the unrelaxed site) over the one that was relaxed in r²SCAN+rVV10, as a neutral cell. The defect repeats every 45 Å² (2.2×10¹⁴ cm⁻²), with its nearest image 7.1 Å away. A defect can trade electrons with the electrodes, and a charged one is then a sheet of charge, which can cost more than a dilute one would. The O goes to O₂ at 0 K, with no zero-point energy or correction of the molecule's binding. Where atoms took each other's sites, the defect is given where it ended. The emptied site is carried with the cation planes beside it. The bands' shifts are those of the electrostatic potential at the cations. A barrier is the distance from the Fermi level to the film's band edge, extrapolated to its outermost cations along the straight line of the electrostatic potential at its middle's atoms, whose slope is the field. In a polar (001) fluorite that line is fitted with a tail from each face, which falls to 31% a plane, so its field is the one that the middle would have without the faces' distortions. r²SCAN+rVV10's edges are those of a crystal that repeats the film's middle, on a Γ-centred mesh and without spin–orbit coupling. A layer's offset is null where it lacks a fifth or more of the bulk's anions.", "known_errors": "These energies have no measured values to be checked against. Faces of nearly the same energy can have very different barriers, and the search can miss a lower one. Between HfO₂, Hf₀.₅Zr₀.₅O₂ and ZrO₂ on one electrode, beyond the usual shift between those films, 30% of the barriers differed by over 0.25 eV (14% of their mean), and the worst by 2.5 eV, which can reverse the change on switching. So such a difference may come from the face that was found, and not from the film or electrode.", "numerical_checks": "The relaxation took 8 DFT points, and left a largest force of 0.027 eV/Å. A single point with spin gave no converged result.", "the_film's_bulk": {"lattice": "stress-free", "atoms_in_its_cell": 12, "that_cell's_r²SCAN+rVV10_edges_A": [5.245, 5.035, 5.057], "angles_deg": [90.0, 90.0, 90.0], "gaps_eV": {"r²SCAN+rVV10": 4.59, "PBEsol": 4.03, "LDA": 3.97, "RPBE": 4.14, "TASK": 5.33, "HSE06": 5.75}, "the_polar_phase's_r²SCAN+rVV10_polarisation_across_the_film_uC_per_cm2": 31.9, "its_PBEsol_optical_permittivity": 5.31}, "the_electrodes": {"crystal": "fcc Rh", "face": "Rh(111)", "r²SCAN+rVV10_bulk_a_b_c_A": [3.795, 3.795, 3.795], "principal_strains_to_fit_the_film_percent": [3.2, 0.5], "atomic_planes": 5, "atoms_in_its_first_plane": {"Rh": 7}}, "energy_to_make_it_eV": {"r²SCAN+rVV10": 6.48, "PBEsol": 5.93, "LDA": 6.39, "RPBE": 5.44, "the_methods_agree_in_sign": "yes", "PBEsol_on_a_finer_k-mesh": 5.93}, "without_the_defect": {"outcome": "It stays polar, with 105% of the bulk's polarisation across its middle.", "r²SCAN+rVV10_barriers_at_the_bottom_and_top_eV": {"for_electrons": [2.06, 2.16], "for_holes": [2.53, 2.43]}, "r²SCAN+rVV10_upward_field_MV_per_cm": 0.7}, "r²SCAN+rVV10_surroundings": {"the_emptied_site": {"height_above_the_bottom_cation_plane_A": 9.75, "its_nearest_atoms_before_A": "Zr 2.14; Zr 2.16; Hf 2.21; Hf 2.22; O 2.53; O 2.53; O 2.53; O 2.63", "and_after_A": "Zr 2.14; Zr 2.17; Hf 2.24; Hf 2.31; O 2.41; O 2.43; O 2.48; O 2.57"}, "electrons_that_the_electrode's_own_atoms_gain_at_the_bottom_and_top_by_Bader": [0.05, 0.12], "cation_planes_from_the_bottom": {"height_A": [0.0, 2.96, 5.91, 8.86, 11.81, 14.74], "cations'_offset_above_their_layer's_anions_A": [0.13, 0.16, 0.16, 0.16, 0.21, 0.27], "that_offset_in_the_bulk_A": [0.17, 0.17, 0.17, 0.17, 0.17, 0.17], "states_at_the_Fermi_level_per_eV_and_cation": [0.052, 0.004, 0.032, 0.38, 0.15, 0.09], "cations'_mean_Bader_charge_e": [2.59, 2.67, 2.67, 2.48, 2.62, 2.52], "that_offset_without_the_defect_A": [0.14, 0.18, 0.18, 0.18, 0.17, 0.23], "the_defect's_shift_of_the_bands_against_the_Fermi_level_eV": [-0.06, -0.15, -0.26, -0.07, -0.18, -0.05]}}, "r²SCAN+rVV10_structure": {"formula": "O47Hf12Zr12Rh35", "cell_A": [[-3.486, 6.227, 0.0], [-7.27, 0.0, 0.0], [1.518, -2.624, 28.939]], "only_these_atoms_are_printed": "those within 4.5 Å of the defect", "the_emptied_site_x_y_z_A": [-8.66, 5.49, 9.75], "atoms_x_y_z_A": "Hf -5.13 1.24 6.08; O -6.93 0.01 6.47; O -3.18 1.05 6.87; O -7.58 4.68 7.67; O -8.03 1.77 7.91; O -2.97 4.30 8.11; O -5.30 1.15 8.26; O -5.15 5.42 8.60; Hf -7.05 0.08 8.67; Zr -3.44 0.12 8.84; Zr -4.83 3.30 8.93; Hf -8.58 3.38 8.98; O -3.09 2.14 9.43; O -6.65 3.14 9.81; O -7.53 0.55 10.57; O -4.22 3.94 10.82; O -2.99 0.11 10.96; O -8.78 3.47 11.09; O -5.12 1.32 11.51; Hf -3.18 2.20 11.61; Zr -6.93 2.25 11.75; Zr -8.29 5.43 11.90; Hf -4.79 5.51 12.00; O -6.53 4.26 12.41; O -10.12 5.40 12.78; O -7.57 6.11 13.75"}, "run_times": ["r²SCAN+rVV10 relaxation of the film's bulk crystal in VASP (12 atoms): 830 s on 32 vCPUs (AMD EPYC).", "r²SCAN+rVV10, PBEsol, LDA, RPBE, TASK band edges of the film's bulk crystal in VASP (12 atoms): 117 s on 32 vCPUs (AMD EPYC).", "HSE06 band edges of the film's bulk crystal in VASP (12 atoms): 3,415 s on 32 vCPUs (AMD EPYC).", "r²SCAN+rVV10 Berry phases and PBEsol optical permittivity of the film's bulk crystal in VASP (12 atoms): 938 s on 32 vCPUs (AMD EPYC).", "r²SCAN+rVV10 relaxation of an electrode's bulk crystal in VASP (4 atoms): 387 s on 16 vCPUs (AMD EPYC).", "r²SCAN+rVV10 relaxation and single points of a molecule in VASP (2 atoms): 313 s on 16 vCPUs (AMD EPYC).", "search for an interface's structure with the learned potential PET-MAD, 2 runs (71 atoms): 302 to 363 s each on 32 vCPUs (AMD EPYC).", "first relaxation of a capacitor with the learned potential PET-MAD, 7 runs (83 to 107 atoms): 12 to 28 s each on 8 vCPUs (AMD EPYC, Intel Xeon).", "r²SCAN+rVV10 relaxation of a capacitor in VASP, with steps from PET-MAD, 10 runs (83 to 107 atoms): 942 to 3,202 s each on 32 vCPUs (AMD EPYC, Intel Xeon).", "search for a defect's site with the learned potential PET-MAD (107 atoms): 92 s on 32 vCPUs (AMD EPYC).", "r²SCAN+rVV10 single point of a capacitor in VASP, with Bader charges by critic2, 2 runs (106 to 107 atoms): 720 to 1,198 s each on 32 vCPUs (AMD EPYC, Intel Xeon).", "PBEsol, LDA, RPBE single points of a capacitor in VASP, 2 runs (106 to 107 atoms): 946 to 1,217 s each on 32 vCPUs (AMD EPYC, Intel Xeon).", "PBEsol single point of a capacitor in VASP, 2 runs (106 to 107 atoms): 571 to 758 s each on 32 vCPUs (Intel Xeon).", "r²SCAN+rVV10 single point of a capacitor with spin in VASP, with no result: 7,610 s on 32 vCPUs (AMD EPYC).", "r²SCAN+rVV10 single point of a capacitor with spin in VASP (107 atoms): 2,887 s on 32 vCPUs (Intel Xeon).", "TASK single point of a capacitor in VASP (107 atoms): 729 s on 32 vCPUs (Intel Xeon).", "r²SCAN+rVV10 band edges and Berry phase of a crystal that repeats the film's middle in VASP (12 atoms): 97 s on 32 vCPUs (AMD EPYC)."]}